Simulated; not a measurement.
{"formula": "Pt3In8Ga", "space_group": "Pm-3m", "property": "Bader charges", "method": {"name": "r²SCAN, with Bader's analysis of the density", "program": "our DFT code", "known_error": "In our tests on over 100 crystals, our DFT code's and VASP's mean charges of an element differed by 0.01 e in the median, and by about 0.3 e at most, in perchlorates, where our DFT code's match a calculation with all the electrons."}, "notes": ["A Bader charge is not an oxidation state: in a salt it's usually smaller, and in an alloy it also counts how the atoms share the space.", "Our own script averages the atoms' charges, and gives any maximum of the density on a bond between two like atoms of a non-metal or metalloid to those atoms.", "Electrons between the atoms, as in an electride, count as an atom's unless the density has a maximum there.", "The values leave out spin–orbit coupling."], "values": {"mean_charges_e": {"Pt": -1.33, "In": 0.57, "Ga": -0.54}, "mean_basin_volumes_Å3": {"Pt": 25.8, "In": 21.1, "Ga": 21.6}}, "structure": {"cell": {"a": 6.447}, "sites": [["Pt", "3c", 0, 0.5, 0.5], ["In", "8g", 0.2545, 0.2545, 0.2545], ["Ga", "1a", 0, 0, 0]], "relaxed_in": "r²SCAN", "starting_structure": "a guess, made by putting other elements into another crystal's structure, and relaxing or resizing it with learned potentials"}, "ground_state": {"method": "r²SCAN", "program": "our DFT code", "energy_above_hull_meV_per_atom": 0, "magnetic_order": "none"}, "run_times": {"this_property": ["Our DFT code, r²SCAN single point with Bader charges (12 atoms, 500 k-points): 26 s on 4 vCPUs (AMD EPYC)."]}}